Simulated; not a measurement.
{"film": "amorphous In–Ga oxide (In:Ga = 3:1)", "defect": "one F in place of an O", "series": "F atoms in place of O in amorphous In–Ga oxide (In:Ga = 3:1), from site to site", "method": "Plane-wave PAW DFT in our DFT code, at the one k-point (¼, ¼, ¼) and at the film's own fixed lattice. r²SCAN found the structures, with the middle of a smooth cutoff at 330 eV in the searches and then at 540 eV. HSE06, DD-PBE0 and HISS are single points at those structures, at 510 eV. DD-PBE0 has 1/ε∞ = 0.255 of exact exchange, by the film's calculated ε∞, and HISS is a double range-separated hybrid. An even number of electrons was relaxed without spin, and then tested for a lower magnetic state in r²SCAN, but not in the hybrids. \"HSE06, relaxed\" is no single point, but has each structure converged again in HSE06. At each charge DFT relaxed starting structures about the site. Where a first round of those gave a form of the wanted sort, with an even number of electrons, a learned potential proposed more. The lowest form of that sort was taken, which needn't be the lowest in the cell. Where hops were searched, it then settled, step by step, into any lower minimum that it reaches with its charge kept, either over less than 0.2 eV or, if that minimum is no hop away, by a way no higher than its lowest hop. The film wasn't annealed about it. At +1 it's the ion F⁻ at the chosen O's site, or within 2.5 Å of it. At −1, r²SCAN searched for a form that traps two further electrons on metals, of which one lies within 4.2 Å of that site or of the ion. Where there is none, or the level (+1/−1) lies over the conduction edge, it's a shallow donor as far as this search shows, and any such trap is at most metastable. Its starts had the ion at or beside its site, so that form and level are for an ion that has had no time to diffuse away. Parting into a neutral vacancy and a distant ion is often lower, and is estimated apart, where both were calculated. That adds the vacancy's formation energy to that of the added ion that is its cell's lowest in r²SCAN, with no interaction or barrier. Charge 0 wasn't searched, since all three traps of one electron that we tested gave it to the band in a larger cell. A hop moves the defect by over 1.5 Å, or changes which anions are bonded to each other. It keeps its charge all the way, and in r²SCAN has a barrier back of at least 0.15 eV. Ways on which the charge leaves for a band weren't aimed at, and don't count. A move of under 2.5 Å counts only if the ion both loses a metal and gains one. Changing places with an O was hardly searched. A hop may only cross the void that it's in, and leaving that can take several times as much, so the lowest doesn't show how mobile it is. Its hops were aimed at places between the film's atoms. Most leave its own site vacant, though an O may move in. Those by way of a second vacancy, which may be far lower, weren't searched. A hop's barrier is r²SCAN's highest saddle over the start, with no zero-point energy or correction for images. Where it has several, those within 0.1 eV of that one were tested too, and some lower ones, as where its prefactor is large. Its rate adds the waiting time over any of them that lengthens the wait by a quarter or more in some method. An untested one may still be the slowest. A rate is along that one way, and counts no time in any minimum but the start. A hop's end may fall further. A single hop may be undone, so these aren't the activation energies of diffusion. Climbing-image nudged elastic bands (NEBs) ran towards the likeliest neighbouring minima. A saddle was sought at each hump, and any that converged was relaxed down both sides, until saddles, or NEBs with no hump, joined the two ends, or a few rounds had run. The lowest hops found are given, with each sort of end in turn. Rates are from harmonic transition-state theory with quantum modes and no thermal expansion, times Skodje and Truhlar's tunnelling factor for a parabolic barrier. A prefactor is one saddle's rate divided by exp(−barrier/kT), so it includes the zero-point energy, which the barrier leaves out. Every method's rate has r²SCAN's prefactor, in which any other mode within 15 cm⁻¹ of zero counts as 15. The modes are the whole cell's, at the lower cutoff. Structures and charges are r²SCAN's. A way that was still unjoined after a few rounds of NEBs was dropped, unless those put it under every joined hop, in which case more were run. In, Ga and Zn count as bonded to O, F or N within 2.65, 2.35 and 2.5 Å, and to Cl within 0.35 more. Two anions are bonded within 2.1 Å, or 2.3 with Cl. A metal's count of O leaves out an added O₂. Its bond to O is broken or made if it passes that length by 0.15 Å on both sides.", "film's_making": "The film is modelled by 8 cubic, periodic and stoichiometric cells of 180 atoms, with no surface and no hydrogen of their own. A learned potential cooled each from a melt, at 10 K/ps from 1,900 to 700 K, at no pressure. r²SCAN relaxed the cells to zero pressure, though a cube keeps a shear stress of about 1 GPa, and aged them: it put a vacancy (neutral, and +2) or a proton at each O, or a hydride beside each metal atom, relaxed, undid that and relaxed again, and kept any form that was over 0.04 eV lower with no O–O or metal–metal bond. A wider search can still find lower ones. A sputtered or ALD film isn't made so, and its structure may differ.", "known_errors": "At 14 sites of seven such defects in two compositions, r²SCAN's search was repeated with about twice the starts and paths. Two, of F and Cl in an O's place, found lower starts and hadn't ended. Of the others' 14 lowest barriers, eight stayed within 0.05 eV, and six fell, by 3 to 23%, so a lower hop is often missed. Converged again in cells four times as large, in r²SCAN at the lower cutoff, 13 barriers moved by 0.06 eV (root mean square; 4% of their mean), and one of them by about 20%. Another, which moves 26 atoms, didn't converge there. At the same structures, 94 r²SCAN barriers, none of them O₂'s, differed in VASP by 0.05 eV (root mean square; 4% of their mean), and the oxide ion's by 9%. Against the RPA at the same structures, 131 barriers of F, Cl, N₂ and the oxide ion differed by 8% in r²SCAN, 4% in HSE06, 5% in DD-PBE0 and 14% in HISS (root mean squares, over their mean of 1.3 eV). These defects' prefactors weren't tested, and nor was the harmonic approximation.", "lab_check": "We know of no measured barrier or rate that is surely this defect's, so these values are unchecked.", "cell": {"atoms": "In54 Ga18 O108", "side_Å": 13.25, "film's_density_g/cm³": 6.51}, "site": "cell 8, site 91 (In3Ga), an O that was chosen at random, apart from its cell's others", "charges": [{"charge": "+1", "start": {"it_is": "a fluoride ion", "its_anions": [{"atom": "F", "its_metals_(and_how_many_O_each_has)": "Ga at 2.08 Å (4 O), In at 2.21 Å (5 O), In at 2.22 Å (5 O), In at 2.45 Å (5 O)", "Bader_charge_e": -0.8}]}, "search": "18 relaxations at neighbouring places, 11 NEBs and 10 saddles, some of which may be the same", "hops": [{"hop": "F moves to another place", "its_move_Å": 2.11, "its_metals": {"kept": "In3", "lost": "Ga", "gained": "In"}, "from_its_site_at_the_start_and_the_end_Å": [0.1, 2.1], "an_O_ends_within_1_Å_of_where_it_was": true, "saddles_on_the_way": 1, "film's_change": {"furthest_move": "O by 2.20 Å", "move_over_0.5_Å": "2 O and 1 F", "bonds_broken": "2 In–O and 3 Ga–O", "bonds_made": "1 In–O"}, "saddle": {"its_unstable_mode_moves_most": "O", "its_anions": [{"atom": "F", "its_metals_(and_how_many_O_each_has)": "In at 2.29 Å (5 O), In at 2.30 Å (5 O), In at 2.39 Å (5 O), In at 2.48 Å (4 O)", "Bader_charge_e": -0.81}], "moving_O's_metals": "Ga at 1.82 Å (4 O), In at 2.13 Å (5 O)", "atoms_within_3.5_Å_of_the_moving_O_xyz": "O 0.00 0.00 0.00; Ga 1.30 -0.27 1.25; In 0.08 0.53 -2.06; In -1.30 2.17 0.96; F -0.12 2.54 -0.97; O 0.78 -1.89 1.97; O -2.74 0.79 0.12; In -0.75 -2.67 0.81; O 3.00 -0.18 0.43; O 1.12 -1.26 -2.65; O -1.65 0.72 2.64; O 1.24 0.52 2.92; In 2.08 2.49 -0.06; O 0.64 2.87 1.39; O 1.97 1.46 -2.19; O -1.59 -0.64 -2.86; In -3.04 -0.56 -1.38; O -2.48 -2.36 -0.44", "imaginary_wavenumber_cm⁻¹": 84}, "end": {"it_is": "a fluoride ion", "its_anions": [{"atom": "F", "its_metals_(and_how_many_O_each_has)": "In at 2.28 Å (4 O), In at 2.35 Å (6 O), In at 2.35 Å (6 O), In at 2.47 Å (5 O)", "Bader_charge_e": -0.81}]}, "end_over_the_start_eV": {"r²SCAN": 0.29, "HSE06": 0.32, "DD-PBE0": 0.31, "HISS": 0.26, "HSE06, relaxed": 0.28}, "barrier_eV": {"r²SCAN": 0.5, "HSE06": 0.52, "DD-PBE0": 0.51, "HISS": 0.47, "HSE06, relaxed": 0.5}, "barrier's_range_across_methods": {"eV": 0.05, "percent_of_their_mean": 10}, "zero-point_change_eV": 0.01, "rates": {"100 °C": {"prefactor_THz": 4.3, "log10_of_the_rate_per_second": {"r²SCAN": 5.9, "HSE06": 5.6, "DD-PBE0": 5.7, "HISS": 6.3, "HSE06, relaxed": 5.9}, "range_in_decades": 0.7}, "250 °C": {"prefactor_THz": 5.0, "log10_of_the_rate_per_second": {"r²SCAN": 7.9, "HSE06": 7.7, "DD-PBE0": 7.8, "HISS": 8.2, "HSE06, relaxed": 7.9}, "range_in_decades": 0.5}, "400 °C": {"prefactor_THz": 5.3, "log10_of_the_rate_per_second": {"r²SCAN": 9.0, "HSE06": 8.9, "DD-PBE0": 8.9, "HISS": 9.2, "HSE06, relaxed": 9.0}, "range_in_decades": 0.4}}}], "barriers_of_the_other_hops_that_were_found,_in_r²SCAN_at_the_lower_cutoff_eV": [1.32, 1.59, 1.66, 2.3, 2.42], "notes": ["r²SCAN's search also met a minimum 0.91 eV under the start, with the defect 2.8 Å away and 2 of the atoms moved by over 0.5 Å."]}], "note_on_the_runs": "A run of rough relaxations has up to four, with the time of all and the steps of the longest.", "run_times": ["rough r²SCAN relaxations of a search, in our DFT code, 5 runs (180 atoms): 804 to 1,177 s each on 4 vCPUs (AMD EPYC, AMD EPYC 9755, Intel Xeon).", "rough r²SCAN bands, with their saddles and descents, in our DFT code, 11 runs (180 atoms): 296 to 4,341 s each on 4 vCPUs (AMD EPYC, AMD EPYC 9755, Intel Xeon).", "r²SCAN saddle search and single point, in our DFT code (180 atoms): 339 s on 8 vCPUs (AMD EPYC 9755).", "single points in HSE06, DD-PBE0, HISS, with the search for lower states, in our DFT code, 2 runs (180 atoms): 40 s each on one H100.", "HSE06 saddle search and single point, in our DFT code (180 atoms): 32 s on one H100.", "r²SCAN relaxation and single point, in our DFT code (180 atoms): 502 s on 8 vCPUs (AMD EPYC 9755).", "HSE06 relaxation and single point, in our DFT code (180 atoms): 23 s on one H100.", "the whole cell's rough r²SCAN force constants, by finite differences, in our DFT code, 2 runs (180 atoms): 256 to 257 s each on one H100."]}